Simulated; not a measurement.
{"material": "amorphous La₅₂Si₄₈ oxynitride with 32% N", "family": "silicate, aluminate and oxynitride glasses", "design": {"Al": 0, "Mg": 0, "Sr": 0, "La": 52, "Y": 0, "Sc": 0, "Ta": 0, "Ti": 0, "nitrogen": 32}, "nominal_atomic_percent": {"La": 20.8, "Si": 19.2, "O": 40.8, "N": 19.2}, "method": "One small cell of this glass, which a learned potential quenched from the melt. r²SCAN in the DFT code relaxed the atoms without spin, in a cell whose volume the potential had set, and HSE06 was run on the result. A gap lies between a cell's highest filled and lowest empty levels at Γ, so tail and defect states count. The formation energy is from the elements' crystals and O₂ and N₂ molecules, with no correction. The quench is many orders of magnitude faster than any real melt's, and the glass has no hydrogen or pores, so a deposited film may be denser or lighter. This composition may crystallise, unmix or lose nitrogen when it is really melted.", "check_against_measurements": "None of these values has been checked against measurements.", "atoms_in_the_cell": {"La": 17, "N": 15, "O": 33, "Si": 15}, "shows_crystalline_order": false, "formation_energy_ev_per_atom": -2.746, "r2scan_gap_ev": 3.254, "hse06_gap_ev": 4.163, "relaxation": {"converged": true, "steps": 15, "energy_change_ev": -0.279, "largest_force_left_ev_per_angstrom": 0.04}, "structure_from_the_learned_potential": {"cubic_cell_side_angstrom": 10.558, "positions_angstrom": {"La": [[3.972, 9.873, 1.687], [4.737, 8.463, 5.079], [0.83, 6.18, 2.492], [10.029, 9.66, 8.472], [3.168, 4.875, 5.523], [5.952, 2.342, 0.192], [0.761, 9.138, 4.886], [1.54, 4.282, 8.93], [5.942, 2.412, 4.064], [10.326, 2.475, 5.51], [9.815, 6.153, 6.588], [2.582, 2.74, 2.244], [9.439, 2.152, 1.516], [7.981, 6.553, 10.334], [3.502, 0.27, 8.031], [7.876, 7.369, 3.699], [4.695, 6.342, 1.987]], "N": [[5.538, 1.971, 7.941], [8.312, 2.749, 7.422], [7.243, 0.284, 0.566], [3.945, 4.426, 8.304], [0.064, 7.932, 10.524], [6.155, 8.851, 2.441], [6.469, 4.427, 8.867], [5.245, 6.737, 9.949], [7.695, 4.483, 4.258], [5.203, 9.631, 9.648], [4.046, 8.147, 7.656], [0.124, 0.139, 0.498], [5.56, 4.082, 6.019], [7.08, 5.951, 1.882], [1.519, 6.746, 8.371]], "O": [[7.167, 9.116, 5.149], [1.607, 1.017, 5.783], [1.712, 9.288, 7.307], [3.454, 2.591, 4.608], [1.797, 5.845, 0.296], [7.697, 0.436, 3.305], [2.862, 0.894, 0.125], [9.471, 0.136, 5.243], [7.526, 0.212, 8.33], [1.186, 1.132, 8.684], [4.572, 4.345, 0.422], [2.6, 0.374, 3.419], [3.553, 8.022, 3.133], [7.253, 3.132, 2.109], [8.279, 2.998, 10.178], [2.954, 8.218, 10.221], [1.027, 4.236, 6.544], [4.121, 0.203, 5.615], [7.086, 1.069, 5.791], [10.135, 6.97, 4.301], [9.196, 5.052, 8.77], [0.99, 2.699, 0.269], [9.433, 4.7, 1.999], [4.769, 1.7, 2.157], [2.744, 4.978, 3.163], [0.796, 8.715, 2.448], [9.859, 8.334, 6.737], [7.881, 8.646, 9.524], [2.359, 7.252, 5.762], [7.489, 6.305, 6.194], [8.858, 9.067, 1.874], [0.407, 2.587, 3.327], [5.52, 6.23, 4.481]], "Si": [[2.407, 7.787, 7.342], [7.869, 4.612, 2.557], [6.606, 5.236, 5.348], [7.913, 10.504, 4.903], [2.933, 1.049, 4.858], [4.967, 5.118, 9.549], [4.473, 8.107, 9.308], [5.376, 3.659, 7.65], [1.556, 7.248, 10.008], [7.362, 9.902, 1.969], [1.286, 1.134, 10.311], [10.438, 9.147, 1.175], [7.119, 1.545, 7.424], [6.884, 9.934, 9.688], [8.127, 3.775, 8.753]]}}, "structure_relaxed_by_dft": {"cubic_cell_side_angstrom": 10.558, "positions_angstrom": {"La": [[3.908, 9.903, 1.782], [4.956, 8.513, 5.18], [0.628, 5.672, 2.552], [10.05, 9.638, 8.421], [3.213, 4.899, 5.528], [5.87, 2.235, 0.144], [0.955, 8.93, 4.699], [1.537, 4.357, 8.963], [5.972, 2.342, 4.095], [10.443, 2.511, 5.54], [9.821, 6.167, 6.624], [2.656, 2.788, 2.207], [9.374, 2.149, 1.497], [7.781, 6.49, 10.271], [3.426, 0.28, 8.003], [7.91, 7.298, 3.62], [4.546, 6.438, 2.014]], "N": [[5.558, 1.927, 7.854], [8.349, 2.734, 7.4], [7.321, 0.258, 0.556], [3.921, 4.357, 8.298], [0.082, 8.132, 10.386], [6.141, 8.882, 2.485], [6.441, 4.344, 8.921], [5.185, 6.695, 9.923], [7.526, 4.463, 4.13], [5.229, 9.637, 9.718], [4.02, 8.235, 7.704], [0.192, 0.214, 0.743], [5.557, 4.101, 6.039], [6.844, 5.93, 1.817], [1.555, 6.792, 8.423]], "O": [[7.435, 9.076, 5.097], [1.858, 1.325, 6.043], [1.724, 9.313, 7.215], [3.555, 2.644, 4.519], [1.707, 5.933, 0.382], [7.782, 0.451, 3.265], [2.892, 1.009, 0.16], [9.683, 0.169, 5.072], [7.538, 0.204, 8.343], [1.139, 1.005, 8.79], [4.457, 4.296, 0.44], [2.354, 0.528, 3.517], [3.542, 8.28, 3.437], [7.096, 3.058, 2.024], [8.278, 2.863, 10.14], [2.984, 8.235, 10.318], [1.025, 4.296, 6.593], [4.175, 0.228, 5.488], [7.237, 1.005, 5.765], [10.192, 6.785, 4.279], [9.166, 5.013, 8.791], [0.952, 2.736, 0.286], [9.154, 4.713, 1.818], [4.755, 1.595, 2.194], [2.858, 5.018, 3.144], [0.823, 8.536, 2.392], [9.934, 8.325, 6.66], [7.869, 8.602, 9.492], [2.353, 7.178, 5.826], [7.496, 6.283, 6.085], [8.873, 9.001, 1.885], [0.454, 3.126, 3.349], [5.43, 6.231, 4.482]], "Si": [[2.404, 7.808, 7.35], [7.618, 4.571, 2.435], [6.546, 5.238, 5.292], [8.108, 10.493, 4.841], [2.968, 1.15, 4.885], [4.903, 5.058, 9.583], [4.471, 8.135, 9.35], [5.376, 3.624, 7.65], [1.542, 7.321, 10.056], [7.381, 9.885, 1.962], [1.286, 1.15, 10.403], [10.464, 9.145, 1.196], [7.16, 1.514, 7.393], [6.913, 9.905, 9.695], [8.144, 3.716, 8.766]]}}, "run_times": ["a learned potential's quench at 7 K/ps in LAMMPS, 4 melts to a run, 4 runs (400 atoms): 4,205 to 4,243 s each on 4 vCPUs (AMD EPYC).", "a learned potential's quench of 6 small cells in LAMMPS (80 atoms): 238 s on 4 vCPUs (AMD EPYC).", "r²SCAN relaxation, 6 runs (80 atoms): 36 to 83 s each on 16 vCPUs (AMD EPYC, Intel Xeon).", "r²SCAN single point, 6 runs (80 atoms): 7 to 17 s each on 16 vCPUs (AMD EPYC, Intel Xeon).", "HSE06 single point, 6 runs (80 atoms): 14 to 56 s each on 16 vCPUs (AMD EPYC, Intel Xeon)."]}